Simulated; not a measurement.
{"formula": "Li2YAtO6", "space_group": "R-3", "property": "Bader charges", "method": {"name": "r²SCAN, with Bader's analysis of the density", "program": "our DFT code", "known_error": "In our tests on over 100 crystals, our DFT code's and VASP's mean charges of an element differed by 0.01 e in the median, and by about 0.3 e at most, in perchlorates, where our DFT code's match a calculation with all the electrons."}, "notes": ["A Bader charge is not an oxidation state: in a salt it's usually smaller, and in an alloy it also counts how the atoms share the space.", "Our own script averages the atoms' charges, and gives any maximum of the density on a bond between two like atoms of a non-metal or metalloid to those atoms.", "The values leave out spin–orbit coupling.", "The remaining notes are on the crystal's structure and ground state.", "Nearly all the compounds of At from which the hull is built are copies of like elements' compounds, so a missing competing phase is likelier than usual.", "Spin–orbit coupling, left out unless a result names it, is strong in At. In our r²SCAN tests it raised four astatides' formation energies by 0.2 eV per At atom, lowered KAtF₄'s by as much, and narrowed the astatides' gaps by up to 0.9 eV.", "The gap in r²SCAN is typically 20 to 30% too narrow, by our tests."], "values": {"mean_charges_e": {"Li": 0.9, "Y": 2.32, "At": 3.38, "O": -1.25}, "mean_basin_volumes_Å3": {"Li": 3.1, "Y": 12.8, "At": 11.0, "O": 15.5}}, "structure": {"cell": {"a": 5.265, "c": 15.36}, "sites": [["Li", "6c", 0, 0, 0.2025], ["Y", "3a", 0, 0, 0], ["At", "3b", 0, 0, 0.5], ["O", "18f", 0.0121, 0.3634, 0.2392]], "relaxed_in": "r²SCAN", "starting_structure": "a guess, made by putting other elements into another crystal's structure, with its cell estimated from like compounds, by learned potentials and a fit to DFT's volumes"}, "ground_state": {"method": "r²SCAN", "program": "our DFT code", "energy_above_hull_meV_per_atom": 62, "magnetic_order": "none"}, "run_times": {"this_property": ["Our DFT code, r²SCAN single point with Bader charges (10 atoms, 7×7×7 k-mesh): 20 s on 4 vCPUs (Intel Xeon)."]}}